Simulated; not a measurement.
{"material": "P4₂/mnm Ti₂N(110) on P-42₁m BaS₃(100)", "family": "metals on semiconductors and insulators", "design": {"substrate": "BaS3", "film": "Ti2N", "fit": 1}, "method": "One abrupt interface between two stoichiometric slabs in vacuum, at 0 K, with the film strained to the substrate. Indices are on the axes of each space group's standard setting. Each crystal was relaxed beforehand in r²SCAN+rVV10 in VASP. The learned potential PET-MAD ranked its faces and endings, and with D3 chose the arrangement, and but for magnetic metals and some other magnets set the film's thinning and inner displacements and each slab's far face, which DFT holds as they are. r²SCAN+rVV10 in our DFT code (PAW, 480 eV, dipole correction) relaxed up to 6 Å on each side of the interface, and the same atoms of each slab alone, for up to three pairs of endings. The values are those of the pair with the highest work of separation less the cost of its two cuts, which is the potential's less what the bare slabs gain in DFT. Band edges are those of the unstrained bulk crystals in HSE06, plus any spin–orbit shift from r²SCAN in VASP, lined up by the atoms' potentials in each slab's middle, and followed to the interface along any field there.", "check_against_measurements": {"summary": "The barriers were compared with published measurements on 249 pairs, whatever face was measured and with a pair's two barriers related by its measured gap, and were 0.45 eV off for electrons and 0.53 for holes (root mean square), with the largest misses on wide gaps. Their differences between two substrates under one metal beat predicting none, though for electrons only narrowly without the gaps of over 5 eV, but those between two metals on one substrate didn't: they were 0.44 eV off against 0.38, though 70% of those measured at 0.2 eV or more had the right sign. The works were compared with those of 62 pairs, mostly from liquid drops on ceramics or glass and then raised by 28% (the median by which the solid metals' calculated surface energies exceed their liquids' measured surface tensions), and were 0.76 J/m² too high on average, most of all on nitrides, SiC and diamond, and their differences were worse than predicting none (1.04 against 0.54 J/m²). The dipole is unchecked. Where two metals' barriers were calculated to differ by 0.65 eV or more, the measured difference was typically a third of that, so a ranking of metals is the calculation's, and may not hold in real contacts. The 25 electron barriers that were calculated at 0.6 eV or less, with 1.5 eV or more for holes, were 0.5 eV too low on average. About a fifth of the library was added after this comparison: most of its magnets, ordered alloys and semimetals, every crystal of over 24 atoms, and those with Pr, Nd or a noble gas. Eleven electron barriers with those metals, seven of them Cr's, were then 0.77 eV off, or 0.43 without Cr on BN, which was 2.2 eV too low. Three more were stopped unfinished.", "properties": {"electron barrier": {"bar": "missed, with an error in a change of substrate of 0.63 eV, against a bar of 0.40 and 1.31 for predicting no change", "least_change_taken_as_resolved": "0.65 eV"}, "hole barrier": {"bar": "missed, with an error in a change of substrate of 0.80 eV, against a bar of 0.40 and 1.71 for predicting no change", "least_change_taken_as_resolved": "0.8 eV"}}, "failed": {"a barrier's change between two metals on one substrate": "an error of 0.44 eV, against a bar of 0.40 and 0.38 for predicting no change", "work of separation": "an error in a change of 1.04 J/m², against a bar of 0.45 and 0.54 for predicting no change"}}, "known_limit": "Against measurements of liquid metals on crystals with a gap, this method's works of separation did worse than predicting no change. They are those of ideal, clean faces, and can be many times the measured ones, above all on diamond, SiC and nitrides.", "warnings": ["Nothing tests how far the two crystals would react in time, or whether this interface could be grown. Other faces, endings or oxygen contents can give very different values."], "caution": "Some of these results are doubtful; see the notes after them.", "substrate": {"formula": "BaS3", "space_group": "P-42_1m", "lattice_lengths_A": [6.869, 6.869, 4.164], "face": "(100)", "cells_in_the_ending": 1, "outer_planes_before_relaxing": "S, BaS at 1.2 Å, S at 2.5 Å", "on_the_relaxed_bare_face": "each element's outermost atom lies at a depth of 0.0 Å for S and 1.5 Å for Ba", "hse06_gap_eV": 2.45, "r2scan_rvv10_gap_without_spin_orbit_coupling_eV": 1.77, "spin_orbit_coupling_included": true, "bare_ionisation_energy_eV": 5.89, "bare_electron_affinity_eV": 3.44}, "film": {"formula": "Ti2N", "space_group": "P4_2/mnm", "lattice_lengths_A": [4.933, 4.933, 3.024], "face": "(110)", "cells_in_the_ending": 1, "outer_planes_before_relaxing": "Ti, Ti at 0.7 Å, Ti₂N₂ at 2.1 Å", "on_the_relaxed_bare_face": "each element's outermost atom lies at a depth of 0.0 Å for Ti and 1.8 Å for N", "note": "The lattice lengths are the unstrained crystal's, and the bare levels the strained film's.", "bare_work_function_eV": 3.34}, "fit": "4 cells of Ti₂N(110) on 3 of BaS₃(100), with [1-10] along [010], in 85.8 Å² and 168 atoms; the film is strained by +3.3% and −1.5% in the plane and −0.5% along its normal", "values": {"electron_barrier_eV": 0.76, "hole_barrier_eV": 1.69, "work_of_separation_J_per_m2": 5.12, "shortest_distance_across_A": 2.4, "interface_dipole_eV": -0.86}, "standard_errors": {}, "definitions": {"electron_barrier_eV": "The substrate's conduction edge less the Fermi level.", "hole_barrier_eV": "The Fermi level less the substrate's valence edge.", "work_of_separation_J_per_m2": "The energy to part the interface into two relaxed slabs, with the film still strained.", "shortest_distance_across_A": "The shortest distance between an atom of the substrate and one of the film.", "interface_dipole_eV": "How far joining raises the film's levels against the substrate's, from where a common vacuum level puts them."}, "search": ["the learned potential PET-MAD, with D3's dispersion, relaxed 30 placings of 3 pairs of endings, and has a work of separation of 5.52 J/m² for this one", "BaS₃ ends, before relaxing and in one cell of its face, in S, BaS at 1.2 Å, S at 2.5 Å", "Ti₂N ends, before relaxing and in one cell of its face, in Ti, Ti at 0.7 Å, Ti₂N₂ at 2.1 Å"], "other_endings": ["in the same DFT with Ti₂N ending in Ti, Ti₂N₂ at 1.4 Å, Ti at 2.8 Å, which ranks 1.11 J/m² behind: electron barrier 2.09 eV, hole barrier 0.36 eV, dipole −1.86 eV and work of separation 4.11 J/m², with a bare work function of 3.67 eV for Ti₂N and Ti–S nearest across (its joined cell's furthest atom, of S, moved 2.52 Å; less sure, for charge in r²SCAN's own bands, a rearranged joined cell and the start of a reaction or of mixing)"], "bonding": "shortest distance across 2.40 Å (Ti–S, the film's atom first); contacts within 1.17 times their covalent radii and 0.7 Å of both atoms' shortest: Ti–S 37.3 per nm² at 2.40–2.68 Å", "structure": {"cell_A": [[0.0, 6.869, 0.0], [-12.491, 0.0, 0.0], [0.0, 0.0, 48.0]], "symbols": "S Ba S S S Ba S S S Ba S S S Ba S S S Ba S S S Ba S S S Ba S S S Ba S S S Ba S S S Ba S S S Ba S S S Ba S S S Ba S S S Ba S S S Ba S S S Ba S S S Ba S S S Ba S S Ti Ti N N Ti Ti Ti Ti N N Ti Ti Ti Ti N N Ti Ti Ti Ti N N Ti Ti Ti Ti N N Ti Ti Ti Ti N N Ti Ti Ti Ti N N Ti Ti Ti Ti N N Ti Ti Ti Ti N N Ti Ti Ti Ti N N Ti Ti Ti Ti N N Ti Ti Ti Ti N N Ti Ti Ti Ti N N Ti Ti Ti Ti N N Ti Ti Ti Ti N N Ti Ti Ti Ti N N Ti Ti", "substrate_atoms": 72, "positions_from_the_learned_potential_A": [[-6.19, 1.43, 7.42], [-8.35, 3.36, 8.89], [-5.07, 0.14, 8.56], [-6.19, 5.71, 9.81], [-6.34, 2.17, 10.96], [-8.36, 6.82, 12.12], [-7.47, 3.41, 12.19], [-6.34, 4.67, 13.38], [-6.15, 1.23, 14.36], [-8.33, 3.43, 15.59], [-5.03, 0.0, 15.59], [-6.15, 5.64, 16.82], [-6.34, 2.2, 17.79], [-8.33, 0.0, 19.02], [-7.46, 3.43, 19.02], [-6.34, 4.67, 20.25], [-6.15, 1.23, 21.23], [-8.2, 3.44, 22.29], [-5.0, 6.81, 22.38], [-6.06, 5.53, 23.68], [-5.93, 2.54, 25.25], [-8.17, 0.43, 25.16], [-7.34, 4.46, 27.59], [-7.04, 0.86, 27.8], [-2.03, 1.43, 7.42], [-4.18, 3.36, 8.89], [-0.91, 0.14, 8.56], [-2.03, 5.71, 9.81], [-2.18, 2.17, 10.96], [-4.19, 6.82, 12.12], [-3.31, 3.41, 12.19], [-2.18, 4.67, 13.38], [-1.99, 1.23, 14.36], [-4.16, 3.43, 15.59], [-0.86, 0.0, 15.59], [-1.99, 5.64, 16.82], [-2.18, 2.2, 17.79], [-4.16, 0.0, 19.02], [-3.3, 3.43, 19.02], [-2.18, 4.67, 20.25], [-1.99, 1.23, 21.23], [-4.07, 3.31, 22.67], [-0.84, 6.78, 22.31], [-1.82, 5.57, 23.73], [-2.12, 2.57, 25.19], [-3.98, 0.22, 25.45], [-4.0, 4.56, 27.51], [-0.96, 0.85, 27.75], [-10.36, 1.43, 7.42], [-0.02, 3.36, 8.89], [-9.24, 0.14, 8.56], [-10.35, 5.71, 9.81], [-10.5, 2.17, 10.96], [-0.03, 6.82, 12.12], [-11.64, 3.41, 12.19], [-10.5, 4.67, 13.38], [-10.31, 1.23, 14.36], [0.0, 3.43, 15.59], [-9.19, 0.0, 15.59], [-10.31, 5.64, 16.82], [-10.5, 2.2, 17.79], [0.0, 0.0, 19.02], [-11.63, 3.43, 19.02], [-10.5, 4.67, 20.25], [-10.31, 1.23, 21.23], [-0.05, 3.49, 22.26], [-9.19, 6.74, 22.3], [-10.21, 5.47, 23.67], [-10.25, 3.12, 26.03], [-12.2, 0.59, 25.09], [-0.68, 4.44, 27.6], [-10.24, 0.52, 27.62], [-10.25, 4.63, 40.36], [-10.25, 0.56, 40.36], [-8.69, 6.03, 40.58], [-10.25, 2.6, 40.36], [-8.69, 2.6, 39.11], [-8.69, 6.03, 38.43], [-10.25, 1.2, 37.03], [-10.25, 4.0, 37.03], [-8.69, 2.6, 37.05], [-10.25, 6.03, 37.02], [-8.69, 6.03, 35.64], [-8.69, 2.6, 35.0], [-10.25, 4.64, 33.58], [-10.25, 0.56, 33.58], [-8.69, 6.03, 33.58], [-10.25, 2.6, 33.58], [-8.68, 2.59, 32.17], [-8.7, 6.02, 31.57], [-10.25, 1.17, 30.17], [-10.25, 3.95, 30.2], [-8.69, 2.57, 30.11], [-10.25, 5.97, 30.17], [-8.66, 6.02, 28.83], [-8.83, 2.64, 28.06], [-0.88, 4.63, 40.36], [-0.88, 0.56, 40.36], [-11.81, 6.03, 40.58], [-0.88, 2.6, 40.36], [-11.81, 2.6, 39.11], [-11.81, 6.03, 38.43], [-0.88, 1.2, 37.03], [-0.88, 4.0, 37.03], [-11.81, 2.6, 37.05], [-0.88, 6.03, 37.02], [-11.81, 6.03, 35.64], [-11.81, 2.6, 35.0], [-0.88, 4.64, 33.58], [-0.88, 0.56, 33.58], [-11.81, 6.03, 33.58], [-0.88, 2.6, 33.58], [-11.82, 2.59, 32.17], [-11.81, 6.02, 31.57], [-0.9, 1.21, 30.17], [-0.87, 3.99, 30.14], [-11.81, 2.57, 30.11], [-0.89, 6.03, 30.2], [-11.84, 6.02, 28.82], [-11.67, 2.63, 28.07], [-4.0, 4.63, 40.36], [-4.01, 0.56, 40.36], [-2.45, 6.03, 40.58], [-4.01, 2.6, 40.36], [-2.44, 2.6, 39.11], [-2.44, 6.03, 38.43], [-4.01, 1.2, 37.03], [-4.0, 4.0, 37.03], [-2.44, 2.6, 37.05], [-4.0, 6.03, 37.02], [-2.44, 6.03, 35.64], [-2.44, 2.6, 35.0], [-4.0, 4.64, 33.58], [-4.0, 0.56, 33.58], [-2.44, 6.03, 33.58], [-4.0, 2.6, 33.58], [-2.45, 2.61, 32.13], [-2.47, 6.04, 31.55], [-4.01, 1.25, 30.09], [-4.0, 4.01, 30.07], [-2.44, 2.61, 30.01], [-4.0, 6.08, 30.1], [-2.4, 5.99, 28.76], [-2.39, 2.77, 27.89], [-7.13, 4.63, 40.36], [-7.13, 0.56, 40.36], [-5.57, 6.03, 40.58], [-7.13, 2.6, 40.36], [-5.57, 2.6, 39.11], [-5.57, 6.03, 38.43], [-7.13, 1.2, 37.03], [-7.13, 4.0, 37.03], [-5.57, 2.6, 37.05], [-7.13, 6.03, 37.02], [-5.57, 6.03, 35.64], [-5.57, 2.6, 35.0], [-7.13, 4.64, 33.58], [-7.13, 0.56, 33.58], [-5.57, 6.03, 33.58], [-7.13, 2.6, 33.58], [-5.56, 2.61, 32.14], [-5.54, 6.04, 31.55], [-7.11, 1.21, 30.2], [-7.14, 3.99, 30.14], [-5.57, 2.61, 30.01], [-7.12, 6.02, 30.21], [-5.61, 5.99, 28.77], [-5.62, 2.78, 27.88]], "relaxed_positions_A": [[-6.19, 1.43, 7.42], [-8.35, 3.36, 8.89], [-5.07, 0.14, 8.56], [-6.19, 5.71, 9.81], [-6.34, 2.17, 10.96], [-8.36, 6.82, 12.12], [-7.47, 3.41, 12.19], [-6.34, 4.67, 13.38], [-6.15, 1.23, 14.36], [-8.33, 3.43, 15.59], [-5.03, 0.0, 15.59], [-6.15, 5.64, 16.82], [-6.34, 2.2, 17.79], [-8.33, 0.0, 19.02], [-7.46, 3.43, 19.02], [-6.34, 4.67, 20.25], [-6.15, 1.23, 21.23], [-8.14, 3.36, 22.48], [-4.96, 6.83, 22.36], [-5.97, 5.54, 23.66], [-6.17, 2.5, 24.85], [-8.17, 0.25, 25.26], [-7.38, 4.51, 27.59], [-6.95, 0.95, 27.83], [-2.03, 1.43, 7.42], [-4.18, 3.36, 8.89], [-0.91, 0.14, 8.56], [-2.03, 5.71, 9.81], [-2.18, 2.17, 10.96], [-4.19, 6.82, 12.12], [-3.31, 3.41, 12.19], [-2.18, 4.67, 13.38], [-1.99, 1.23, 14.36], [-4.16, 3.43, 15.59], [-0.86, 0.0, 15.59], [-1.99, 5.64, 16.82], [-2.18, 2.2, 17.79], [-4.16, 0.0, 19.02], [-3.3, 3.43, 19.02], [-2.18, 4.67, 20.25], [-1.99, 1.23, 21.23], [-4.08, 3.31, 22.62], [-0.86, 6.78, 22.33], [-1.88, 5.57, 23.7], [-2.01, 2.53, 24.89], [-4.03, 0.42, 25.51], [-4.01, 4.63, 27.54], [-1.06, 0.93, 27.8], [-10.36, 1.43, 7.42], [-0.02, 3.36, 8.89], [-9.24, 0.14, 8.56], [-10.35, 5.71, 9.81], [-10.5, 2.17, 10.96], [-0.03, 6.82, 12.12], [-11.64, 3.41, 12.19], [-10.5, 4.67, 13.38], [-10.31, 1.23, 14.36], [0.0, 3.43, 15.59], [-9.19, 0.0, 15.59], [-10.31, 5.64, 16.82], [-10.5, 2.2, 17.79], [0.0, 0.0, 19.02], [-11.63, 3.43, 19.02], [-10.5, 4.67, 20.25], [-10.31, 1.23, 21.23], [-0.07, 3.44, 22.41], [-9.21, 6.73, 22.33], [-10.22, 5.42, 23.68], [-10.27, 3.03, 25.98], [-12.24, 0.47, 25.19], [-0.64, 4.5, 27.6], [-10.25, 0.56, 27.69], [-10.25, 4.66, 40.45], [-10.25, 0.58, 40.45], [-8.69, 6.05, 40.67], [-10.26, 2.62, 40.45], [-8.69, 2.62, 39.2], [-8.69, 6.05, 38.52], [-10.25, 1.22, 37.12], [-10.25, 4.02, 37.12], [-8.69, 2.62, 37.14], [-10.25, 6.05, 37.11], [-8.69, 6.06, 35.73], [-8.69, 2.62, 35.09], [-10.25, 4.66, 33.67], [-10.25, 0.58, 33.67], [-8.69, 6.06, 33.67], [-10.25, 2.62, 33.67], [-8.69, 2.62, 32.25], [-8.69, 6.03, 31.64], [-10.25, 1.2, 30.23], [-10.25, 3.98, 30.25], [-8.7, 2.6, 30.18], [-10.26, 6.01, 30.25], [-8.68, 6.06, 28.9], [-8.82, 2.66, 28.12], [-0.88, 4.66, 40.45], [-0.89, 0.58, 40.45], [-11.82, 6.05, 40.67], [-0.89, 2.62, 40.45], [-11.81, 2.62, 39.2], [-11.82, 6.05, 38.52], [-0.89, 1.22, 37.12], [-0.88, 4.02, 37.12], [-11.82, 2.62, 37.14], [-0.88, 6.05, 37.11], [-11.81, 6.06, 35.73], [-11.81, 2.62, 35.09], [-0.88, 4.66, 33.67], [-0.88, 0.58, 33.67], [-11.81, 6.06, 33.67], [-0.88, 2.62, 33.67], [-11.82, 2.62, 32.25], [-11.82, 6.04, 31.63], [-0.9, 1.23, 30.26], [-0.86, 4.01, 30.2], [-11.81, 2.6, 30.18], [-0.89, 6.05, 30.27], [-11.83, 6.06, 28.89], [-11.69, 2.65, 28.13], [-4.01, 4.66, 40.45], [-4.01, 0.58, 40.45], [-2.45, 6.05, 40.67], [-4.01, 2.62, 40.45], [-2.45, 2.62, 39.2], [-2.45, 6.05, 38.52], [-4.01, 1.22, 37.12], [-4.01, 4.02, 37.12], [-2.45, 2.62, 37.14], [-4.01, 6.05, 37.11], [-2.45, 6.06, 35.73], [-2.45, 2.62, 35.09], [-4.01, 4.66, 33.67], [-4.01, 0.58, 33.67], [-2.45, 6.06, 33.67], [-4.01, 2.62, 33.67], [-2.44, 2.63, 32.23], [-2.46, 6.06, 31.62], [-4.0, 1.26, 30.19], [-4.0, 4.04, 30.16], [-2.45, 2.63, 30.15], [-4.01, 6.1, 30.17], [-2.4, 6.02, 28.82], [-2.4, 2.9, 28.11], [-7.13, 4.66, 40.45], [-7.13, 0.58, 40.45], [-5.57, 6.05, 40.67], [-7.13, 2.62, 40.45], [-5.57, 2.62, 39.2], [-5.57, 6.05, 38.52], [-7.13, 1.22, 37.12], [-7.13, 4.02, 37.12], [-5.57, 2.62, 37.14], [-7.13, 6.05, 37.11], [-5.57, 6.06, 35.73], [-5.57, 2.62, 35.09], [-7.13, 4.66, 33.67], [-7.13, 0.58, 33.67], [-5.57, 6.06, 33.67], [-7.13, 2.62, 33.67], [-5.57, 2.63, 32.23], [-5.55, 6.06, 31.62], [-7.11, 1.23, 30.28], [-7.16, 4.01, 30.21], [-5.56, 2.64, 30.16], [-7.12, 6.05, 30.27], [-5.62, 6.02, 28.82], [-5.62, 2.92, 28.13]], "largest_force_eV_per_A": 0.063}, "notes_on_the_results": {"warnings": ["The joined cell has rearranged, moving an atom of S in BaS₃ by 3.4 Å, and another search could end elsewhere.", "The crystals have begun to react or mix, and the values include that. These atoms have lost at least half of their shortest bonds to their own crystal, and are bonded to the other: 7 S of BaS₃ (from S to Ti)."]}, "run_times": ["structure search with the learned potential PET-MAD and D3 (168 atoms): 428 s on 16 vCPUs (Intel Xeon).", "r²SCAN+rVV10 potentials and edges of a bulk crystal in our DFT code (8 atoms): 10 s on 16 vCPUs (Intel Xeon).", "HSE06 band edges of a bulk crystal in our DFT code (8 atoms): 15 s on 16 vCPUs (Intel Xeon).", "r²SCAN+rVV10 relaxation of a slab in our DFT code, 5 runs (72 to 168 atoms): 69 to 777 s each on 16 vCPUs (Intel Xeon).", "r²SCAN+rVV10 single point of a slab in our DFT code, 2 runs (168 atoms): 298 to 422 s each on 60 vCPUs (AMD EPYC, Intel Xeon).", "r²SCAN+rVV10 single point of a slab in our DFT code, 3 runs (72 to 96 atoms): 74 to 356 s each on 16 vCPUs (AMD EPYC, Intel Xeon)."]}